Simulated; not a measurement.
{"material": "amorphous As₂₁Si₁₀Se₄₂.₈Te₂₆.₂", "family": "chalcogenide glasses", "design": {"Ge": 0, "As": 21, "Sb": 0, "Si": 10, "Ga": 0, "chalcogens": {"Se": 62, "Te": 38}}, "nominal_atomic_percent": {"As": 21, "Si": 10, "Se": 42.78, "Te": 26.22}, "method": "One small cell of this glass, which a learned potential quenched from the melt. r²SCAN-D3 in the DFT code relaxed the atoms without spin, in a cell whose volume the potential had set, and HSE06 was run on the result. A gap lies between a cell's highest filled and lowest empty levels at Γ. The gap without tail states leaves about four orbitals per hundred atoms out of each band. The formation energy is from the elements' crystals, with no correction. The quench is many orders of magnitude faster than any real melt's, and the glass has no hydrogen or pores, so a deposited film may be denser or lighter. This composition may crystallise or unmix when it is really melted. In tests r²SCAN-D3 lowered the potential's resting cells by 20 to 75 meV/atom, so the potential's structures are approximate.", "check_against_measurements": "None of these values has been checked against measurements.", "atoms_in_the_cell": {"As": 16, "Se": 34, "Si": 8, "Te": 21}, "shows_crystalline_order": false, "formation_energy_ev_per_atom": -0.084, "r2scan_gap_ev": 0.958, "r2scan_gap_without_tail_states_ev": 1.542, "hse06_gap_ev": 1.404, "hse06_gap_without_tail_states_ev": 2.047, "relaxation": {"converged": true, "steps": 17, "energy_change_ev": -1.578, "largest_force_left_ev_per_angstrom": 0.065}, "structure_from_the_learned_potential": {"cubic_cell_side_angstrom": 13.727, "positions_angstrom": {"As": [[12.071, 1.026, 5.182], [0.416, 6.866, 10.625], [2.361, 2.111, 3.82], [5.215, 6.906, 13.203], [6.34, 8.479, 2.545], [13.655, 12.922, 0.301], [1.82, 12.494, 5.808], [4.912, 6.818, 7.662], [10.417, 6.913, 1.15], [0.326, 9.135, 6.164], [5.976, 1.918, 4.107], [0.511, 12.676, 11.61], [8.087, 11.756, 2.727], [11.546, 8.557, 3.785], [10.597, 7.978, 9.846], [12.778, 7.175, 0.261]], "Se": [[6.132, 8.975, 10.237], [2.489, 2.825, 6.143], [3.633, 6.244, 9.654], [3.103, 6.58, 6.039], [1.712, 10.374, 4.606], [2.629, 9.222, 11.723], [1.135, 0.001, 3.806], [6.118, 9.536, 4.708], [13.357, 7.292, 4.741], [5.73, 4.568, 7.167], [9.396, 9.895, 9.016], [4.466, 9.733, 1.637], [5.836, 10.906, 11.597], [7.03, 4.874, 10.537], [9.972, 3.098, 11.831], [6.987, 3.729, 0.387], [4.421, 1.155, 8.724], [7.504, 13.36, 1.009], [0.268, 10.559, 0.808], [10.495, 4.513, 1.463], [6.913, 0.962, 11.526], [12.021, 12.613, 8.209], [8.966, 6.726, 12.93], [10.423, 6.733, 7.782], [3.176, 11.211, 8.723], [8.182, 2.16, 8.513], [10.618, 13.396, 9.976], [12.843, 0.98, 7.492], [12.368, 5.94, 11.948], [6.848, 12.352, 8.322], [2.855, 12.949, 12.104], [12.246, 9.462, 13.374], [8.084, 9.752, 1.4], [4.233, 12.746, 5.627]], "Si": [[4.369, 7.833, 11.147], [8.009, 2.807, 10.693], [4.635, 12.776, 7.876], [5.763, 4.721, 12.428], [6.588, 0.691, 9.267], [3.649, 11.143, 10.978], [3.996, 4.503, 5.694], [9.059, 4.496, 13.427]], "Te": [[8.521, 2.459, 3.695], [9.45, 0.749, 5.59], [0.349, 3.672, 2.965], [0.062, 2.605, 13.376], [4.987, 4.265, 3.384], [13.009, 8.986, 9.559], [3.669, 3.44, 11.74], [2.862, 6.183, 0.345], [11.426, 4.487, 8.464], [12.314, 3.652, 5.049], [9.787, 11.305, 11.123], [8.04, 8.575, 6.106], [5.297, 0.448, 1.988], [0.348, 5.133, 8.61], [9.413, 7.009, 4.297], [11.016, 13.138, 0.171], [0.063, 1.455, 10.881], [10.719, 12.145, 2.708], [2.733, 2.301, 0.346], [2.655, 8.107, 2.327], [11.729, 10.328, 5.742]]}}, "structure_relaxed_by_dft": {"cubic_cell_side_angstrom": 13.727, "positions_angstrom": {"As": [[11.926, 0.853, 5.044], [0.349, 6.965, 10.135], [2.45, 2.155, 3.969], [5.3, 6.979, 13.393], [6.229, 8.961, 2.518], [0.133, 12.745, 0.272], [1.656, 12.479, 5.87], [4.98, 6.594, 7.982], [10.887, 6.757, 1.031], [13.277, 9.034, 5.682], [5.996, 2.129, 4.489], [0.815, 12.572, 11.619], [8.532, 12.036, 2.909], [10.717, 8.695, 3.263], [10.471, 8.123, 9.489], [13.1, 7.005, 13.571]], "Se": [[6.121, 8.75, 10.174], [2.407, 2.87, 6.267], [3.612, 6.044, 9.948], [3.203, 6.617, 6.345], [1.272, 10.453, 4.598], [2.651, 9.138, 11.745], [1.152, 0.068, 3.908], [6.16, 9.897, 4.728], [12.821, 7.603, 3.708], [5.591, 4.327, 7.495], [9.113, 9.955, 8.821], [4.189, 10.046, 1.749], [5.998, 10.667, 11.56], [7.05, 4.839, 10.811], [9.957, 2.977, 12.01], [7.068, 3.701, 0.596], [4.349, 1.078, 8.865], [8.075, 0.261, 1.548], [0.278, 10.412, 0.881], [10.662, 4.365, 1.502], [6.818, 0.903, 11.61], [12.759, 12.772, 8.324], [9.138, 6.685, 13.072], [10.152, 6.801, 7.478], [3.276, 11.067, 8.789], [8.214, 2.16, 8.693], [10.656, 13.331, 9.444], [12.904, 1.127, 7.278], [12.333, 6.035, 11.502], [6.831, 12.479, 8.176], [3.168, 12.772, 12.252], [12.564, 9.301, 13.069], [7.962, 10.233, 1.374], [4.075, 12.657, 5.685]], "Si": [[4.399, 7.717, 11.309], [7.995, 2.726, 10.885], [4.564, 12.741, 7.911], [5.793, 4.752, 12.722], [6.549, 0.701, 9.336], [3.791, 10.981, 11.038], [3.974, 4.504, 5.907], [9.125, 4.448, 13.562]], "Te": [[8.455, 2.935, 4.411], [9.346, 0.614, 5.642], [0.484, 3.637, 2.963], [0.237, 2.42, 13.512], [5.003, 4.407, 3.612], [12.894, 9.15, 9.142], [3.695, 3.484, 12.048], [2.9, 6.286, 0.439], [11.133, 4.648, 8.444], [12.324, 3.482, 4.971], [9.974, 11.394, 10.833], [7.509, 8.037, 5.943], [5.704, 0.485, 2.354], [0.058, 5.21, 8.167], [8.841, 6.823, 3.935], [11.293, 13.143, 13.588], [0.362, 1.34, 10.973], [11.118, 11.965, 2.442], [2.886, 2.041, 0.549], [2.961, 8.017, 2.618], [10.967, 10.276, 5.484]]}}, "run_times": ["a learned potential's quench at 0.5 K/ps in LAMMPS, 4 melts to a run, 4 runs (400 to 401 atoms): 5,576 to 8,254 s each on 4 vCPUs (AMD EPYC).", "a learned potential's quench of 6 small cells in LAMMPS (79 atoms): 217 s on 4 vCPUs (AMD EPYC).", "r²SCAN-D3 relaxation, 6 runs (77 to 83 atoms): 115 to 254 s each on 16 vCPUs (AMD EPYC, Intel Xeon).", "r²SCAN-D3 single point, 6 runs (77 to 83 atoms): 11 to 36 s each on 16 vCPUs (AMD EPYC).", "HSE06 single point, 6 runs (77 to 83 atoms): 24 to 56 s each on 16 vCPUs (AMD EPYC)."]}